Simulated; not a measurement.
{"property": "cleavage with guests", "host": "Cu", "host_structure": "fcc", "plane": "(1 0 0)", "guest": "Zn on Cu sites", "coverage": "3.92 per nm², which is 1 in 4 of the plane's own cells", "series": ["The cleavage of fcc Cu on (1 0 0), with guests on Cu sites, 1 in 4 cells", "The cleavage of fcc Cu on (1 0 0), with Zn on Cu sites"], "definition": "The guests lie in an ordered sheet at the cut. The work of separation is the energy to part the crystal at a cut, per unit area, and so is the sum of the two new faces' energies. The rigid one moves the two sides apart with no atom relaxed, and the traction is its slope with the opening. The relaxed work's change for each guest is the guest's energy on the new face less that in the crystal, which is the segregation energy in Rice and Wang's theory of embrittlement. A negative one weakens the crystal. The number of guests is fixed, as in a fast fracture, and every cell is neutral. The relaxed work takes them from their lowest form in the crystal to their lowest on a face, and the rigid one parts the crystal as it has relaxed around them. The rigid values are those of one cut. The cut one layer further along, or one that leaves the guests on the other half, can be weaker. Other defects of the same atoms in the crystal, such as an interstitial guest beside a vacancy, weren't searched, and may be lower. The z axis is the plane's normal, so a slab's upper face is (1 0 0).", "method": "r²SCAN in VASP 6.6.1 (a patched build), on 32 sites that are 14.3 Å thick, in a cell of 5.05 × 5.05 Å, with about 12.5 Å of vacuum once they're apart. The learned potential PET-MAD ranked the plane's cuts, of which r²SCAN's lowest was taken, and searched the clean faces for a reconstruction in this cell. It then relaxed the guest from the faces' outermost Cu sites, and from each sort of Cu site in the crystal, in 22 relaxations. r²SCAN relaxed the lowest forms, and every value and structure here is DFT's. In the crystal the plane's lattice and the cell's lean were held, and its height relaxed on the coarser mesh, so the traction at no opening isn't quite zero. The guest was given no moment of its own in its relaxations. Proposed forms in which a layer peels off, or a whole dense plane of a clean face slides onto other sites, were left out, since in a metastable crystal they begin another phase. The slab's middle, with 8 of its atoms, was held as in the crystal. The rest was relaxed on 36 k-points, and the energy is on 121 k-points, with Methfessel–Paxton smearing of 0.3 eV and, where its faces differ, a dipole correction. A relaxation had that only if the slab has a gap and its two vacuum levels differ by over 1 eV. The closed cell has the same points in the plane, and its cut was opened by lengthening its third vector, with fewer points along that as it opens, which can move the curve's tail by up to 3% of the work. All values are from plane waves to 600 eV and the PAW datasets Cu_GW and Zn_GW. Stresses were corrected for the basis's Pulay stress. The clean cells were run without spin. PBEsol, RPBE and r²SCAN+rVV10 repeated the key energies, and the traction at r²SCAN's peak, as single points on its structures, strained to their own lattices, but for r²SCAN+rVV10, which is on r²SCAN's. The other functionals had the starting moments of r²SCAN's magnetic states, and tried no others. Bader's charges are from critic2. Neighbours are listed out to 3.08 Å, or to 1.22 times the nearest one's distance if that is more, and gaps are those on the k-mesh. There is no spin–orbit coupling, zero-point motion or temperature.", "known_errors": "On the cases calculated so far, the main method missed its check against published measurements, most of them taken from abstracts or at second hand: against solutes' measured enthalpies of segregation to elements' surfaces, the sign was right in 63 of 69. The size was off by 85% (0.33 eV) at the median of 30, and typically 1.7 times the measured one, and the order was right in 87% of the pairs whose measurements differ by over 30%. In a few tests, a finer k-mesh, a thicker slab or single points in a second code, our DFT code, moved a guest's change in the relaxed work by about 0.01 eV, or under 1% of its cell's work. A harder search of 9 random cases moved none by over 0.01 eV. Those forms are included, but a face, or a guest on a site, may have a lower one too. The changes in the rigid work and the traction depend far more on the guest's form, and on how it lies to the cut: with N in AlN, two equally low forms give the first as 0.0 and −1.0 eV. ", "change_in_the_relaxed_work_eV_per_guest": {"r2SCAN": -0.29, "PBEsol": -0.29, "RPBE": -0.23, "r2SCAN+rVV10": -0.31}, "agreement_on_that_change": "The methods agree on the sign. They span 0.08 eV, or 29% of their mean size.", "change_in_the_relaxed_work_percent": {"r2SCAN": -5.2, "PBEsol": -5.1, "RPBE": -5.6, "r2SCAN+rVV10": -4.8}, "change_in_the_rigid_work_eV_per_guest": {"r2SCAN": -0.27, "PBEsol": -0.27, "RPBE": -0.22, "r2SCAN+rVV10": -0.29}, "change_in_the_peak_traction_percent": {"r2SCAN": -5.3, "PBEsol": -5.7, "RPBE": -5.5, "r2SCAN+rVV10": -4.9}, "agreement_on_the_traction's_change": "The methods agree on the sign. They span 0.8 percentage points, or 15% of their mean size.", "relaxed_work_of_separation_J_per_m2": {"with_guests": {"r2SCAN": 3.3, "PBEsol": 3.46, "RPBE": 2.35, "r2SCAN+rVV10": 3.88}, "clean": {"r2SCAN": 3.48, "PBEsol": 3.64, "RPBE": 2.49, "r2SCAN+rVV10": 4.07}}, "peak_traction_GPa": {"with_guests": {"r2SCAN": 22.3, "PBEsol": 23.5, "RPBE": 17.2, "r2SCAN+rVV10": 24.0}, "clean": {"r2SCAN": 23.5, "PBEsol": 24.9, "RPBE": 18.2, "r2SCAN+rVV10": 25.2}}, "cut": {"bonds_broken_in_the_cell": "16 Cu–Cu of 2.53 Å", "outermost_atoms": "4 Cu on both faces", "gap_between_its_atomic_planes_ang": 1.79}, "perfect_crystal_r2SCAN": {"space_group": "Fm-3m (225)", "conventional_cell_to_which_the_indices_refer": {"a_ang": 3.573}, "atoms": [{"element": "Cu", "neighbours_ang": "12 Cu at 2.527", "bader_charge_e": 0.0}]}, "guest_in_the_crystal_r2SCAN": {"distance_from_the_cut's_middle_ang": 0.91, "neighbours_ang": "4 Cu at 2.527, 8 Cu at 2.555", "bader_charge_e": 0.27, "expansion_along_the_normal_ang": 0.08, "starts_on_the_coarser_mesh": [{"start": "one of the search's", "ended": "as the one given"}], "structure": {"cell_ang": [[5.053, 0.0, 0.0], [0.0, 5.053, 0.0], [0.0, 0.0, 14.376]], "atoms_ang": ["Cu 1.268 1.268 0.922", "Cu 2.527 2.527 2.719", "Cu 3.791 3.791 4.502", "Cu 5.053 5.053 6.290", "Cu 6.316 6.316 8.077", "Cu 7.580 7.580 9.860", "Cu 8.838 8.838 11.657", "Cu 1.268 3.785 0.922", "Cu 2.527 5.053 2.711", "Cu 3.791 6.316 4.502", "Cu 5.053 7.580 6.290", "Cu 6.316 8.844 8.077", "Cu 7.580 10.107 9.868", "Cu 8.838 11.375 11.657", "Cu 10.107 12.634 13.478", "Cu 3.785 1.268 0.922", "Cu 5.053 2.527 2.711", "Cu 6.316 3.791 4.502", "Cu 7.580 5.053 6.290", "Cu 8.844 6.316 8.077", "Cu 10.107 7.580 9.868", "Cu 11.375 8.838 11.657", "Cu 12.634 10.107 13.478", "Cu 3.785 3.785 0.922", "Cu 5.053 5.053 2.713", "Cu 6.316 6.316 4.502", "Cu 7.580 7.580 6.290", "Cu 8.844 8.844 8.077", "Cu 10.107 10.107 9.866", "Cu 11.375 11.375 11.657", "Cu 12.634 12.634 13.478", "Zn 10.107 10.107 13.478"]}}, "guest_on_a_face_r2SCAN": {"face": "upper", "height_over_the_host's_outermost_atom_ang": 0.09, "neighbours_ang": "4 Cu at 2.528, 4 Cu at 2.566", "bader_charge_e": 0.19, "work_function_eV": {"upper_face": 4.5, "lower_face": 4.55}, "starts_on_the_coarser_mesh": [{"start": "one of the search's", "ended": "as the one given"}], "structure": {"cell_ang": [[5.053, 0.0, 0.0], [0.0, 5.053, 0.0], [0.0, 0.0, 25.0]], "atoms_ang": ["Cu 1.263 1.263 6.285", "Cu 2.527 2.527 8.017", "Cu 3.790 3.790 9.817", "Cu 5.053 5.054 11.610", "Cu 6.317 6.317 13.397", "Cu 7.580 7.580 15.178", "Cu 8.840 8.840 16.981", "Cu 1.263 3.791 6.285", "Cu 2.527 5.054 8.018", "Cu 3.790 6.317 9.817", "Cu 5.053 7.580 11.610", "Cu 6.317 8.844 13.397", "Cu 7.580 10.107 15.193", "Cu 8.840 11.374 16.981", "Cu 10.107 12.634 18.726", "Cu 3.791 1.263 6.285", "Cu 5.053 2.527 8.018", "Cu 6.317 3.790 9.817", "Cu 7.580 5.054 11.610", "Cu 8.843 6.317 13.397", "Cu 10.107 7.580 15.193", "Cu 11.374 8.840 16.981", "Cu 12.634 10.107 18.726", "Cu 3.791 3.791 6.285", "Cu 5.053 5.054 8.017", "Cu 6.317 6.317 9.817", "Cu 7.580 7.580 11.610", "Cu 8.843 8.844 13.397", "Cu 10.107 10.107 15.191", "Cu 11.374 11.374 16.981", "Cu 12.634 12.634 18.730", "Zn 10.107 10.107 18.818"]}}, "clean_slab_r2SCAN": {"work_function_eV": 4.56, "largest_move_from_the_crystal's_sites_ang": 0.03}, "rigid_opening_with_guests_r2SCAN": {"columns": ["opening_ang", "energy_J_per_m2", "traction_GPa"], "rows": ["0 | 0.0 | 0.45", "0.25 | 0.247 | 16.9", "0.45 | 0.645 | 21.7", "0.56 | 0.889 | 22.3", "0.65 | 1.09 | 22.0", "0.9 | 1.614 | 19.5", "1.4 | 2.396 | 12.1", "2.2 | 3.014 | 4.7", "apart | 3.344 | –"]}, "rigid_opening_clean_r2SCAN": {"columns": ["opening_ang", "energy_J_per_m2", "traction_GPa"], "rows": ["0 | 0.0 | 0.1", "0.25 | 0.249 | 17.7", "0.45 | 0.664 | 22.7", "0.58 | 0.967 | 23.5", "0.65 | 1.13 | 23.3", "0.9 | 1.684 | 20.7", "1.4 | 2.515 | 12.8", "2.2 | 3.167 | 4.8", "apart | 3.513 | –"]}, "run_times": ["r²SCAN relaxation of the crystal, in VASP (1 atoms): 227 s on 16 vCPUs (AMD EPYC).", "a search of cuts and their faces on the learned potential PET-MAD (8 atoms): 60 s on 16 vCPUs (AMD EPYC).", "r²SCAN relaxation of a slab, in VASP (8 atoms): 139 s on 16 vCPUs (AMD EPYC).", "r²SCAN relaxation of a slab, from a shake, in VASP (8 atoms): 301 s on 16 vCPUs (AMD EPYC).", "a search of faces in a wider cell on the learned potential PET-MAD (32 atoms): 388 s on 16 vCPUs (AMD EPYC).", "r²SCAN relaxation of a slab, in VASP, 2 runs (32 atoms): 491 to 767 s each on 32 vCPUs (AMD EPYC).", "r²SCAN relaxation of a slab, from a shake, in VASP (32 atoms): 2,096 s on 32 vCPUs (AMD EPYC).", "a search of a guest's sites on the learned potential PET-MAD (32 atoms): 88 s on 16 vCPUs (Intel Xeon).", "r²SCAN single point of the closed cell, in VASP, 3 runs (32 atoms): 682 to 692 s each on 32 vCPUs (AMD EPYC, Intel Xeon).", "r²SCAN single point of a slab, in VASP, 4 runs (32 atoms): 613 to 1,271 s each on 32 vCPUs (AMD EPYC, Intel Xeon).", "r²SCAN single point of a partly opened cut, in VASP, 14 runs (32 atoms): 439 to 807 s each on 32 vCPUs (AMD EPYC, Intel Xeon).", "PBEsol relaxation of the crystal, in VASP (1 atoms): 38 s on 16 vCPUs (AMD EPYC).", "PBEsol single point of the closed cell, in VASP, 2 runs (32 atoms): 482 to 633 s each on 32 vCPUs (AMD EPYC).", "PBEsol single point of a slab, in VASP, 4 runs (32 atoms): 492 to 591 s each on 32 vCPUs (AMD EPYC).", "PBEsol single point of a partly opened cut, in VASP, 2 runs (32 atoms): 432 to 453 s each on 32 vCPUs (AMD EPYC).", "RPBE relaxation of the crystal, in VASP (1 atoms): 43 s on 16 vCPUs (AMD EPYC).", "RPBE single point of the closed cell, in VASP, 2 runs (32 atoms): 410 to 605 s each on 32 vCPUs (AMD EPYC).", "RPBE single point of a slab, in VASP, 4 runs (32 atoms): 468 to 768 s each on 32 vCPUs (AMD EPYC).", "RPBE single point of a partly opened cut, in VASP, 2 runs (32 atoms): 307 to 418 s each on 32 vCPUs (Intel Xeon).", "r²SCAN+rVV10 single point of the closed cell, in VASP, 2 runs (32 atoms): 585 to 829 s each on 32 vCPUs (AMD EPYC).", "r²SCAN+rVV10 single point of a slab, in VASP, 4 runs (32 atoms): 765 to 994 s each on 32 vCPUs (AMD EPYC, Intel Xeon).", "r²SCAN+rVV10 single point of a partly opened cut, in VASP, 2 runs (32 atoms): 516 to 972 s each on 32 vCPUs (AMD EPYC, Intel Xeon).", "r²SCAN relaxation of the crystal with its guest, in VASP (32 atoms): 541 s on 32 vCPUs (Intel Xeon)."]}